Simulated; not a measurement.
{"series": "Thermal ALD on Mo(110) from MoO2Cl2", "what_changes": "the co-reactant", "about": "These values are gathered from the members' own records, and the series may have further members that aren't given here. A pair of members is compared in the methods that have both. The methods disagree on it if two put it in opposite orders, each by more than any stated margin, and it's otherwise too close to tell if one is within that margin. Signs are counted likewise. A percentage is null where the mean size is within the margin. Agreement between methods doesn't show that they're right.", "quantities": [{"quantity": "the lowest temperature at which the film grows, limited or not, in K", "methods_and_checks": ["Our own mean-field simulations of thermal ALD on one face of the film, every 25 °C from 50 to 650 °C, with rate constants from plane-wave DFT: rev-vdW-DF2's structures and vibrations, and each functional's single points. Doses are 10 Pa of the precursor for 2 s and 100 Pa of each co-reactant for 10 s. optB88-vdW is close kin to rev-vdW-DF2, and RPBE has no dispersion, which can give a molecule a false barrier to landing. The model has only the film's own surface and buries free carbon only where a quantity says so, so it can miss the decomposition that ends a real window. It assumes that by-products never return, so that an uphill cycle can run, that a dose of Si or B limits itself, and that just one layer of a compound film can react in a cycle, and mixes freely. It also assumes that H and a co-reactant's own species don't crowd the precursor's, though in DFT's layers they do. Many windows rest on that, so a note gives rev-vdW-DF2's value with shared crowding where it differs. Each cycle has its own list of steps, whose choice can change a carbon-bearing precursor's growth hundreds of times, and decide whether there is any. A full layer can jam, since a step's products need their whole size in it, which can give a false lack of growth. Growth can be very sensitive to those sizes: making one residue 7% smaller cut one cycle's a hundredfold, and giving fragments that differ only in H their own sizes, in place of one, moved some onsets by over 200 K, in several functionals alike. Growth counts as the film's where it's near its composition, the precursor doesn't go on depositing with its residues, and no one foreign solid stays favoured, with over one atom a nm² of its foreign elements on the face, through all the doses (in unlimited growth, the precursor's) of the last cycle, or of most of the last ones where they swing. One usually is after some dose, so a real film may be impure. Growth doesn't count as self-limited where a longer dose of the precursor, or of a co-reactant with Al or Zn, was found to raise the deposit steeply, to several layers. All four functionals put every checked deposition from a halide, a carbonyl or RuO4 too far uphill, by about half of its enthalpy's mean size, so a lack of growth, or etching, may be false even where they agree. This model missed our pass mark against published processes (70% of each outcome right, and temperatures within 50 K, better than guessing their median and 75% in order). So did an earlier version, whose cases guided its changes. It ran at its own doses, on flat faces, and is fitted to no case, but wasn't built blind to any. Growth counted, self-limited or not, at any temperature that the paper tried, unless one foreign solid stayed favoured. The figures are rev-vdW-DF2's. Its new cases are too few for a pass. Of 6 processes that grew the metal, it grew it in 3, but all of those are just old cases with one more dose. In 6 that grew an oxide or a nitride, it grew no metal, but nothing else either. For 7 precursors, its temperatures of decomposition were a mean 219 K from the published ones (42% of the absolute temperature; +162 K with its sign), or 120 K (23%; +40 K) if their carbon can become graphite, against 85 K for guessing their median. Many of the published ones are only upper bounds, and one is disputed. On the old cases, which are no test of the changes, it grew the metal in 19 of the 24 that did (RPBE in 4, and rev-vdW-DF2 in 2 if every adsorbate crowds every other), and wrongly in 3 of the 11 that didn't. It was off by 78 K (16%; +58 K) in 18 lowest reported temperatures of growth, against 47 K for guessing, and by 267 K (50%; +255 K) in 8 of decomposition, or 126 K (24%; +37 K) with graphite, against 86 K. Temperatures outside 50 to 650 °C count as those ends, and without graphite 9 of the 15 precursors didn't decompose below 650 °C. Most of the processes that grew the metal burn the ligands of Ru, Rh or Ir, and none confirms the model's growth from a chloride, or of a silicide or an aluminide. The model also missed our pass mark on published processes for Co, Cu, Ni, Pt, W and four nitrides, with no silicide or aluminide among them. They were listed beforehand, but the model was then changed after runs on closely related cycles, and a few weren't calculated. In rev-vdW-DF2 it grew the metal in 13 of 15 that did (7 if every adsorbate crowds every other, and 4 in RPBE), though two of those were only a Cu precursor's own decomposition. The count stayed at 13 until more of nitrogen's steps were added, which made it 14, but that came after these results had been seen, so the gain is no test. It grew the metal in just 2 of 12 more that had been set aside as poorer tests. It grew a conducting nitride in 2 of 10 that did, and only from 450 °C. Of 28 that gave an oxide, another nitride or nothing, it wrongly grew the conductor in 11 (4 with that crowding), and nothing in 14. With O₂ or O₃ as the only co-reactant, all 12 processes of Co, Cu, Ni and W really gave oxides, but it gave the metal in 7. It was off by a mean 122 K (23% of the absolute temperature; +89 K with its sign) in 11 lowest reported temperatures of growth, most of all on the nitrides, against 79 K for guessing their median. In 11 temperatures of decomposition, many only bounds and none on Cu or Ni, it was off by 264 K (51%; +264 K), or 135 K (26%; +84 K) with graphite, against 66 K. Those figures count as 650 °C the 2 that didn't grow below that, and the 7 that didn't decompose (1 with graphite)."], "members": [{"member": "(CH3)2NNH2", "note": "None up to 923 K in rev-vdW-DF2, r²SCAN+rVV10, optB88-vdW and RPBE. Near or below the simulated amounts of O*, DFT's layers rebuild the face or react, so their saturation is unsure, and a real face may go on reacting."}, {"member": "(CH3)3CNH2", "note": "None up to 923 K in rev-vdW-DF2, r²SCAN+rVV10, optB88-vdW and RPBE. Near or below the simulated amounts of O*, DFT's layers rebuild the face or react, so their saturation is unsure, and a real face may go on reacting."}, {"member": "Al(CH3)3", "note": "None up to 923 K in rev-vdW-DF2, r²SCAN+rVV10, optB88-vdW and RPBE. The cycles already deposit from 748 K in rev-vdW-DF2 (solid Al2O3), 723 K in optB88-vdW (solid Al2O3) and 723 K in RPBE (solid Al2O3), and only the favouring of that solid keeps this from counting. How much of it would form wasn't calculated. Near or below the simulated amounts of O*, DFT's layers rebuild the face or react, so their saturation is unsure, and a real face may go on reacting."}, {"member": "AlH3(N(CH3)3)", "note": "None up to 923 K in rev-vdW-DF2, r²SCAN+rVV10, optB88-vdW and RPBE. Near or below the simulated amounts of O*, DFT's layers rebuild the face or react, so their saturation is unsure, and a real face may go on reacting."}, {"member": "B2H6", "note": "None up to 923 K in rev-vdW-DF2, r²SCAN+rVV10, optB88-vdW and RPBE. Near or below the simulated amounts of O*, DFT's layers rebuild the face or react, so their saturation is unsure, and a real face may go on reacting."}, {"member": "CH3CH(CH3)OH", "note": "None up to 923 K in rev-vdW-DF2, r²SCAN+rVV10, optB88-vdW and RPBE. Near or below the simulated amounts of O*, DFT's layers rebuild the face or react, so their saturation is unsure, and a real face may go on reacting."}, {"member": "CH3CH2I and then H2", "note": "None up to 923 K in rev-vdW-DF2, r²SCAN+rVV10, optB88-vdW and RPBE. Near or below the simulated amounts of O*, DFT's layers rebuild the face or react, so their saturation is unsure, and a real face may go on reacting."}, {"member": "CH3CH2OH", "note": "None up to 923 K in rev-vdW-DF2, r²SCAN+rVV10, optB88-vdW and RPBE. Near or below the simulated amounts of O*, DFT's layers rebuild the face or react, so their saturation is unsure, and a real face may go on reacting."}, {"member": "CH3OH", "note": "None up to 923 K in rev-vdW-DF2, r²SCAN+rVV10, optB88-vdW and RPBE. Near or below the simulated amounts of O*, DFT's layers rebuild the face or react, so their saturation is unsure, and a real face may go on reacting."}, {"member": "CO", "note": "None up to 923 K in RPBE. The cycles already deposit from 748 K in rev-vdW-DF2 (solid C), and only the favouring of that solid keeps this from counting. How much of it would form wasn't calculated. Near or below the simulated amounts of O*, DFT's layers rebuild the face or react, so their saturation is unsure, and a real face may go on reacting.", "rev-vdW-DF2": 773.0, "optB88-vdW": 773.0}, {"member": "H2", "note": "None up to 923 K in rev-vdW-DF2, r²SCAN+rVV10, optB88-vdW and RPBE. Near or below the simulated amounts of O*, DFT's layers rebuild the face or react, so their saturation is unsure, and a real face may go on reacting."}, {"member": "H2O", "note": "None up to 923 K in rev-vdW-DF2, r²SCAN+rVV10, optB88-vdW and RPBE. Near or below the simulated amounts of O*, DFT's layers rebuild the face or react, so their saturation is unsure, and a real face may go on reacting."}, {"member": "HCHO", "note": "None up to 923 K in rev-vdW-DF2, r²SCAN+rVV10, optB88-vdW and RPBE. Near or below the simulated amounts of O*, DFT's layers rebuild the face or react, so their saturation is unsure, and a real face may go on reacting."}, {"member": "HCOOH", "note": "None up to 923 K in RPBE. Perhaps lower in rev-vdW-DF2 and optB88-vdW. With shared crowding, none. At 50 °C rev-vdW-DF2 favours solid MoCl2 after MoO2Cl2, by 0.09 eV an atom; and C after HCOOH, by 0.62 eV an atom. The model keeps such atoms on top, for another dose to remove, so a real film may be less pure, or that solid. Near or below the simulated amounts of O*, DFT's layers rebuild the face or react, so their saturation is unsure, and a real face may go on reacting.", "rev-vdW-DF2": 323.0, "r²SCAN+rVV10": 348.0, "optB88-vdW": 323.0}, {"member": "HI and then H2", "note": "None up to 923 K in rev-vdW-DF2, r²SCAN+rVV10, optB88-vdW and RPBE. MoO2I2 leaves as fast as its vapour pressure in the model allows at 50 °C in rev-vdW-DF2. That rate is an upper bound, and the pressure can be several powers of ten off, so any etching, onset or end of growth there is unsure. Up to 400 °C the film is etched as MoO2I2 in only some functionals (300 to 400 °C in RPBE), so that may be their error. Near or below the simulated amounts of O*, DFT's layers rebuild the face or react, so their saturation is unsure, and a real face may go on reacting."}, {"member": "N2H4", "note": "None up to 923 K in rev-vdW-DF2, r²SCAN+rVV10, optB88-vdW and RPBE. Near or below the simulated amounts of NH*, N* and O*, DFT's layers rebuild the face or react, so their saturation is unsure, and a real face may go on reacting."}, {"member": "NH3", "note": "None up to 923 K in rev-vdW-DF2, r²SCAN+rVV10, optB88-vdW and RPBE. Near or below the simulated amounts of O*, DFT's layers rebuild the face or react, so their saturation is unsure, and a real face may go on reacting."}, {"member": "NH3 and then H2", "note": "None up to 923 K in rev-vdW-DF2, r²SCAN+rVV10, optB88-vdW and RPBE. Near or below the simulated amounts of O*, DFT's layers rebuild the face or react, so their saturation is unsure, and a real face may go on reacting."}, {"member": "O2", "note": "None up to 923 K in rev-vdW-DF2, r²SCAN+rVV10, optB88-vdW and RPBE. Near or below the simulated amounts of O*, DFT's layers rebuild the face or react, so their saturation is unsure, and a real face may go on reacting."}, {"member": "O2 and then CH3OH", "note": "None up to 923 K in rev-vdW-DF2, r²SCAN+rVV10, optB88-vdW and RPBE. Near or below the simulated amounts of O*, DFT's layers rebuild the face or react, so their saturation is unsure, and a real face may go on reacting."}, {"member": "O2 and then H2", "note": "None up to 923 K in rev-vdW-DF2, r²SCAN+rVV10, optB88-vdW and RPBE. Near or below the simulated amounts of O*, DFT's layers rebuild the face or react, so their saturation is unsure, and a real face may go on reacting."}, {"member": "O2 and then NH3", "note": "None up to 923 K in rev-vdW-DF2, r²SCAN+rVV10, optB88-vdW and RPBE. Near or below the simulated amounts of O*, DFT's layers rebuild the face or react, so their saturation is unsure, and a real face may go on reacting."}, {"member": "Si2H6", "note": "None up to 923 K in rev-vdW-DF2, r²SCAN+rVV10 and optB88-vdW. With shared crowding, 923 K. How much of it would form wasn't calculated. SiO leaves as fast as its vapour pressure in the model allows at 550 to 650 °C in rev-vdW-DF2; 550 to 650 °C in optB88-vdW; 425 to 550 °C in RPBE. That rate is an upper bound, and the pressure can be several powers of ten off, so any etching, onset or end of growth there is unsure. Near or below the simulated amounts of O*, DFT's layers rebuild the face or react, so their saturation is unsure, and a real face may go on reacting."}, {"member": "SiH(CH3)3", "note": "None up to 923 K in r²SCAN+rVV10 and RPBE. With shared crowding, none. The cycles already deposit from 698 K in rev-vdW-DF2 (solid C), 723 K in optB88-vdW (solid SiO2) and 698 K in RPBE (solid C), and only the favouring of that solid keeps this from counting. How much of it would form wasn't calculated. MoO2Cl or SiO leaves as fast as its vapour pressure in the model allows at 550 to 650 °C in rev-vdW-DF2; 475 to 500 and 550 to 650 °C in optB88-vdW; 425 °C in RPBE. That rate is an upper bound, and the pressure can be several powers of ten off, so any etching, onset or end of growth there is unsure. Near or below the simulated amounts of C* and O*, DFT's layers rebuild the face or react, so their saturation is unsure, and a real face may go on reacting.", "rev-vdW-DF2": 873.0, "optB88-vdW": 898.0}, {"member": "SiH4", "note": "None up to 923 K in rev-vdW-DF2, r²SCAN+rVV10 and optB88-vdW. The cycles already deposit from 798 K in RPBE (solid Mo3Si), and only the favouring of that solid keeps this from counting. How much of it would form wasn't calculated. SiO leaves as fast as its vapour pressure in the model allows at 525 to 550 °C in RPBE. That rate is an upper bound, and the pressure can be several powers of ten off, so any etching, onset or end of growth there is unsure. Near or below the simulated amounts of O*, DFT's layers rebuild the face or react, so their saturation is unsure, and a real face may go on reacting."}, {"member": "Zn(C2H5)2", "note": "None up to 923 K in rev-vdW-DF2 and r²SCAN+rVV10. How much of it would form wasn't calculated. Zn leaves as fast as its vapour pressure in the model allows at 200 °C in r²SCAN+rVV10. That rate is an upper bound, and the pressure can be several powers of ten off, so any etching, onset or end of growth there is unsure. Near or below the simulated amounts of O*, DFT's layers rebuild the face or react, so their saturation is unsure, and a real face may go on reacting."}, {"member": "chd", "note": "None up to 923 K in rev-vdW-DF2, r²SCAN+rVV10, optB88-vdW and RPBE. Near or below the simulated amounts of O*, DFT's layers rebuild the face or react, so their saturation is unsure, and a real face may go on reacting."}]}, {"quantity": "the width of the film's window of self-limited growth up to 400 °C, in K (25 for each temperature in it)", "methods_and_checks": ["Our own mean-field simulations of thermal ALD on one face of the film, every 25 °C from 50 to 650 °C, with rate constants from plane-wave DFT: rev-vdW-DF2's structures and vibrations, and each functional's single points. Doses are 10 Pa of the precursor for 2 s and 100 Pa of each co-reactant for 10 s. optB88-vdW is close kin to rev-vdW-DF2, and RPBE has no dispersion, which can give a molecule a false barrier to landing. The model has only the film's own surface and buries free carbon only where a quantity says so, so it can miss the decomposition that ends a real window. It assumes that by-products never return, so that an uphill cycle can run, that a dose of Si or B limits itself, and that just one layer of a compound film can react in a cycle, and mixes freely. It also assumes that H and a co-reactant's own species don't crowd the precursor's, though in DFT's layers they do. Many windows rest on that, so a note gives rev-vdW-DF2's value with shared crowding where it differs. Each cycle has its own list of steps, whose choice can change a carbon-bearing precursor's growth hundreds of times, and decide whether there is any. A full layer can jam, since a step's products need their whole size in it, which can give a false lack of growth. Growth can be very sensitive to those sizes: making one residue 7% smaller cut one cycle's a hundredfold, and giving fragments that differ only in H their own sizes, in place of one, moved some onsets by over 200 K, in several functionals alike. Growth counts as the film's where it's near its composition, the precursor doesn't go on depositing with its residues, and no one foreign solid stays favoured, with over one atom a nm² of its foreign elements on the face, through all the doses (in unlimited growth, the precursor's) of the last cycle, or of most of the last ones where they swing. One usually is after some dose, so a real film may be impure. Growth doesn't count as self-limited where a longer dose of the precursor, or of a co-reactant with Al or Zn, was found to raise the deposit steeply, to several layers. All four functionals put every checked deposition from a halide, a carbonyl or RuO4 too far uphill, by about half of its enthalpy's mean size, so a lack of growth, or etching, may be false even where they agree. This model missed our pass mark against published processes (70% of each outcome right, and temperatures within 50 K, better than guessing their median and 75% in order). So did an earlier version, whose cases guided its changes. It ran at its own doses, on flat faces, and is fitted to no case, but wasn't built blind to any. Growth counted, self-limited or not, at any temperature that the paper tried, unless one foreign solid stayed favoured. The figures are rev-vdW-DF2's. Its new cases are too few for a pass. Of 6 processes that grew the metal, it grew it in 3, but all of those are just old cases with one more dose. In 6 that grew an oxide or a nitride, it grew no metal, but nothing else either. For 7 precursors, its temperatures of decomposition were a mean 219 K from the published ones (42% of the absolute temperature; +162 K with its sign), or 120 K (23%; +40 K) if their carbon can become graphite, against 85 K for guessing their median. Many of the published ones are only upper bounds, and one is disputed. On the old cases, which are no test of the changes, it grew the metal in 19 of the 24 that did (RPBE in 4, and rev-vdW-DF2 in 2 if every adsorbate crowds every other), and wrongly in 3 of the 11 that didn't. It was off by 78 K (16%; +58 K) in 18 lowest reported temperatures of growth, against 47 K for guessing, and by 267 K (50%; +255 K) in 8 of decomposition, or 126 K (24%; +37 K) with graphite, against 86 K. Temperatures outside 50 to 650 °C count as those ends, and without graphite 9 of the 15 precursors didn't decompose below 650 °C. Most of the processes that grew the metal burn the ligands of Ru, Rh or Ir, and none confirms the model's growth from a chloride, or of a silicide or an aluminide. The model also missed our pass mark on published processes for Co, Cu, Ni, Pt, W and four nitrides, with no silicide or aluminide among them. They were listed beforehand, but the model was then changed after runs on closely related cycles, and a few weren't calculated. In rev-vdW-DF2 it grew the metal in 13 of 15 that did (7 if every adsorbate crowds every other, and 4 in RPBE), though two of those were only a Cu precursor's own decomposition. The count stayed at 13 until more of nitrogen's steps were added, which made it 14, but that came after these results had been seen, so the gain is no test. It grew the metal in just 2 of 12 more that had been set aside as poorer tests. It grew a conducting nitride in 2 of 10 that did, and only from 450 °C. Of 28 that gave an oxide, another nitride or nothing, it wrongly grew the conductor in 11 (4 with that crowding), and nothing in 14. With O₂ or O₃ as the only co-reactant, all 12 processes of Co, Cu, Ni and W really gave oxides, but it gave the metal in 7. It was off by a mean 122 K (23% of the absolute temperature; +89 K with its sign) in 11 lowest reported temperatures of growth, most of all on the nitrides, against 79 K for guessing their median. In 11 temperatures of decomposition, many only bounds and none on Cu or Ni, it was off by 264 K (51%; +264 K), or 135 K (26%; +84 K) with graphite, against 66 K. Those figures count as 650 °C the 2 that didn't grow below that, and the 7 that didn't decompose (1 with graphite)."], "members": [{"member": "(CH3)2NNH2", "note": "Near or below the simulated amounts of O*, DFT's layers rebuild the face or react, so their saturation is unsure, and a real face may go on reacting.", "rev-vdW-DF2": 0.0, "r²SCAN+rVV10": 0.0, "optB88-vdW": 0.0, "RPBE": 0.0}, {"member": "(CH3)3CNH2", "note": "Near or below the simulated amounts of O*, DFT's layers rebuild the face or react, so their saturation is unsure, and a real face may go on reacting.", "rev-vdW-DF2": 0.0, "r²SCAN+rVV10": 0.0, "optB88-vdW": 0.0, "RPBE": 0.0}, {"member": "Al(CH3)3", "note": "Near or below the simulated amounts of O*, DFT's layers rebuild the face or react, so their saturation is unsure, and a real face may go on reacting.", "rev-vdW-DF2": 0.0, "r²SCAN+rVV10": 0.0, "optB88-vdW": 0.0, "RPBE": 0.0}, {"member": "AlH3(N(CH3)3)", "note": "Near or below the simulated amounts of O*, DFT's layers rebuild the face or react, so their saturation is unsure, and a real face may go on reacting.", "rev-vdW-DF2": 0.0, "r²SCAN+rVV10": 0.0, "optB88-vdW": 0.0, "RPBE": 0.0}, {"member": "B2H6", "note": "Near or below the simulated amounts of O*, DFT's layers rebuild the face or react, so their saturation is unsure, and a real face may go on reacting.", "rev-vdW-DF2": 0.0, "r²SCAN+rVV10": 0.0, "optB88-vdW": 0.0, "RPBE": 0.0}, {"member": "CH3CH(CH3)OH", "note": "Near or below the simulated amounts of O*, DFT's layers rebuild the face or react, so their saturation is unsure, and a real face may go on reacting.", "rev-vdW-DF2": 0.0, "r²SCAN+rVV10": 0.0, "optB88-vdW": 0.0, "RPBE": 0.0}, {"member": "CH3CH2I and then H2", "note": "Near or below the simulated amounts of O*, DFT's layers rebuild the face or react, so their saturation is unsure, and a real face may go on reacting.", "rev-vdW-DF2": 0.0, "r²SCAN+rVV10": 0.0, "optB88-vdW": 0.0, "RPBE": 0.0}, {"member": "CH3CH2OH", "note": "Near or below the simulated amounts of O*, DFT's layers rebuild the face or react, so their saturation is unsure, and a real face may go on reacting.", "rev-vdW-DF2": 0.0, "r²SCAN+rVV10": 0.0, "optB88-vdW": 0.0, "RPBE": 0.0}, {"member": "CH3OH", "note": "Near or below the simulated amounts of O*, DFT's layers rebuild the face or react, so their saturation is unsure, and a real face may go on reacting.", "rev-vdW-DF2": 0.0, "r²SCAN+rVV10": 0.0, "optB88-vdW": 0.0, "RPBE": 0.0}, {"member": "CO", "note": "Near or below the simulated amounts of O*, DFT's layers rebuild the face or react, so their saturation is unsure, and a real face may go on reacting.", "rev-vdW-DF2": 0.0, "r²SCAN+rVV10": 0.0, "optB88-vdW": 0.0, "RPBE": 0.0}, {"member": "H2", "note": "Near or below the simulated amounts of O*, DFT's layers rebuild the face or react, so their saturation is unsure, and a real face may go on reacting.", "rev-vdW-DF2": 0.0, "r²SCAN+rVV10": 0.0, "optB88-vdW": 0.0, "RPBE": 0.0}, {"member": "H2O", "note": "Near or below the simulated amounts of O*, DFT's layers rebuild the face or react, so their saturation is unsure, and a real face may go on reacting.", "rev-vdW-DF2": 0.0, "r²SCAN+rVV10": 0.0, "optB88-vdW": 0.0, "RPBE": 0.0}, {"member": "HCHO", "note": "Near or below the simulated amounts of O*, DFT's layers rebuild the face or react, so their saturation is unsure, and a real face may go on reacting.", "rev-vdW-DF2": 0.0, "r²SCAN+rVV10": 0.0, "optB88-vdW": 0.0, "RPBE": 0.0}, {"member": "HCOOH", "note": "With shared crowding, 0 K. At 50 °C rev-vdW-DF2 favours solid MoCl2 after MoO2Cl2, by 0.09 eV an atom; and C after HCOOH, by 0.62 eV an atom. The model keeps such atoms on top, for another dose to remove, so a real film may be less pure, or that solid. Near or below the simulated amounts of O*, DFT's layers rebuild the face or react, so their saturation is unsure, and a real face may go on reacting.", "rev-vdW-DF2": 25.0, "r²SCAN+rVV10": 25.0, "optB88-vdW": 25.0, "RPBE": 0.0}, {"member": "HI and then H2", "note": "MoO2I2 leaves as fast as its vapour pressure in the model allows at 50 °C in rev-vdW-DF2. That rate is an upper bound, and the pressure can be several powers of ten off, so any etching, onset or end of growth there is unsure. Up to 400 °C the film is etched as MoO2I2 in only some functionals (300 to 400 °C in RPBE), so that may be their error. Near or below the simulated amounts of O*, DFT's layers rebuild the face or react, so their saturation is unsure, and a real face may go on reacting.", "rev-vdW-DF2": 0.0, "r²SCAN+rVV10": 0.0, "optB88-vdW": 0.0, "RPBE": 0.0}, {"member": "N2H4", "note": "Near or below the simulated amounts of NH*, N* and O*, DFT's layers rebuild the face or react, so their saturation is unsure, and a real face may go on reacting.", "rev-vdW-DF2": 0.0, "r²SCAN+rVV10": 0.0, "optB88-vdW": 0.0, "RPBE": 0.0}, {"member": "NH3", "note": "Near or below the simulated amounts of O*, DFT's layers rebuild the face or react, so their saturation is unsure, and a real face may go on reacting.", "rev-vdW-DF2": 0.0, "r²SCAN+rVV10": 0.0, "optB88-vdW": 0.0, "RPBE": 0.0}, {"member": "NH3 and then H2", "note": "Near or below the simulated amounts of O*, DFT's layers rebuild the face or react, so their saturation is unsure, and a real face may go on reacting.", "rev-vdW-DF2": 0.0, "r²SCAN+rVV10": 0.0, "optB88-vdW": 0.0, "RPBE": 0.0}, {"member": "O2", "note": "Near or below the simulated amounts of O*, DFT's layers rebuild the face or react, so their saturation is unsure, and a real face may go on reacting.", "rev-vdW-DF2": 0.0, "r²SCAN+rVV10": 0.0, "optB88-vdW": 0.0, "RPBE": 0.0}, {"member": "O2 and then CH3OH", "note": "Near or below the simulated amounts of O*, DFT's layers rebuild the face or react, so their saturation is unsure, and a real face may go on reacting.", "rev-vdW-DF2": 0.0, "r²SCAN+rVV10": 0.0, "optB88-vdW": 0.0, "RPBE": 0.0}, {"member": "O2 and then H2", "note": "Near or below the simulated amounts of O*, DFT's layers rebuild the face or react, so their saturation is unsure, and a real face may go on reacting.", "rev-vdW-DF2": 0.0, "r²SCAN+rVV10": 0.0, "optB88-vdW": 0.0, "RPBE": 0.0}, {"member": "O2 and then NH3", "note": "Near or below the simulated amounts of O*, DFT's layers rebuild the face or react, so their saturation is unsure, and a real face may go on reacting.", "rev-vdW-DF2": 0.0, "r²SCAN+rVV10": 0.0, "optB88-vdW": 0.0, "RPBE": 0.0}, {"member": "Si2H6", "note": "SiO leaves as fast as its vapour pressure in the model allows at 550 to 650 °C in rev-vdW-DF2; 550 to 650 °C in optB88-vdW; 425 to 550 °C in RPBE. That rate is an upper bound, and the pressure can be several powers of ten off, so any etching, onset or end of growth there is unsure. Near or below the simulated amounts of O*, DFT's layers rebuild the face or react, so their saturation is unsure, and a real face may go on reacting.", "rev-vdW-DF2": 0.0, "r²SCAN+rVV10": 0.0, "optB88-vdW": 0.0, "RPBE": 0.0}, {"member": "SiH(CH3)3", "note": "MoO2Cl or SiO leaves as fast as its vapour pressure in the model allows at 550 to 650 °C in rev-vdW-DF2; 475 to 500 and 550 to 650 °C in optB88-vdW; 425 °C in RPBE. That rate is an upper bound, and the pressure can be several powers of ten off, so any etching, onset or end of growth there is unsure. Near or below the simulated amounts of C* and O*, DFT's layers rebuild the face or react, so their saturation is unsure, and a real face may go on reacting.", "rev-vdW-DF2": 0.0, "r²SCAN+rVV10": 0.0, "optB88-vdW": 0.0, "RPBE": 0.0}, {"member": "SiH4", "note": "SiO leaves as fast as its vapour pressure in the model allows at 525 to 550 °C in RPBE. That rate is an upper bound, and the pressure can be several powers of ten off, so any etching, onset or end of growth there is unsure. Near or below the simulated amounts of O*, DFT's layers rebuild the face or react, so their saturation is unsure, and a real face may go on reacting.", "rev-vdW-DF2": 0.0, "r²SCAN+rVV10": 0.0, "optB88-vdW": 0.0, "RPBE": 0.0}, {"member": "Zn(C2H5)2", "note": "Zn leaves as fast as its vapour pressure in the model allows at 200 °C in r²SCAN+rVV10. That rate is an upper bound, and the pressure can be several powers of ten off, so any etching, onset or end of growth there is unsure. Near or below the simulated amounts of O*, DFT's layers rebuild the face or react, so their saturation is unsure, and a real face may go on reacting.", "rev-vdW-DF2": 0.0, "r²SCAN+rVV10": 0.0, "optB88-vdW": 0.0, "RPBE": 0.0}, {"member": "chd", "note": "Near or below the simulated amounts of O*, DFT's layers rebuild the face or react, so their saturation is unsure, and a real face may go on reacting.", "rev-vdW-DF2": 0.0, "r²SCAN+rVV10": 0.0, "optB88-vdW": 0.0, "RPBE": 0.0}], "agreement": {"margin": 25.0, "all methods but RPBE": {"on_each_member's_sign": {"agree": 0, "disagree": 0, "too_close_to_tell": 27}, "on_each_pair's_order": {"agree": 0, "disagree": 0, "too_close_to_tell": 351}}, "all methods": {"on_each_member's_sign": {"agree": 0, "disagree": 0, "too_close_to_tell": 27}, "on_each_pair's_order": {"agree": 0, "disagree": 0, "too_close_to_tell": 351}}, "r²SCAN+rVV10 against rev-vdW-DF2": {"on_each_member's_sign": {"agree": 0, "disagree": 0, "too_close_to_tell": 27}, "on_each_pair's_order": {"agree": 0, "disagree": 0, "too_close_to_tell": 351}, "mean_difference": 0.0, "mean_absolute_difference_as_percent_of_the_mean_size": null, "mean_absolute_difference_in_changes_between_members_as_percent_of_their_mean_size": null}, "optB88-vdW against rev-vdW-DF2": {"on_each_member's_sign": {"agree": 0, "disagree": 0, "too_close_to_tell": 27}, "on_each_pair's_order": {"agree": 0, "disagree": 0, "too_close_to_tell": 351}, "mean_difference": 0.0, "mean_absolute_difference_as_percent_of_the_mean_size": null, "mean_absolute_difference_in_changes_between_members_as_percent_of_their_mean_size": null}, "RPBE against rev-vdW-DF2": {"on_each_member's_sign": {"agree": 0, "disagree": 0, "too_close_to_tell": 27}, "on_each_pair's_order": {"agree": 0, "disagree": 0, "too_close_to_tell": 351}, "mean_difference": -0.926, "mean_absolute_difference_as_percent_of_the_mean_size": null, "mean_absolute_difference_in_changes_between_members_as_percent_of_their_mean_size": null}}}]}